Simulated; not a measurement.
{"series": "Diffusion of C along the Σ5 (210)[001] symmetric tilt boundary of metals", "what_changes": "the host", "about": "These values are gathered from the members' own records, and the series may have further members that aren't given here. A pair of members is compared in the methods that have both. The methods disagree on it if two put it in opposite orders, each by more than any stated margin, and it's otherwise too close to tell if one is within that margin. Signs are counted likewise. A percentage is null where the mean size is within the margin. Agreement between methods doesn't show that they're right.", "quantities": [{"quantity": "activation energy in the easiest direction, in eV", "methods_and_checks": [{"for": ["Ni (fcc)"], "about": "Each activation energy counts from the lowest state in its own cell, so a boundary that binds the mover can have a higher one than the crystal and still carry more. H, B, C, N and O were made to travel only as interstitials. This sort missed its lab check, of activation energies in metals. Differences between guests in one metal were off by 0.41 eV, or 148% of their measured size. Differences between metals' self-diffusion were off by 0.50 eV, or 54% of their measured size. Most guests' measurements are of the triple product, which includes segregation, and were compared with the route's top over the guest in the perfect crystal. The median of three of our higher-energy boundaries stood for a polycrystal. Each was taken in its easiest direction, though a real polycrystal needs the harder ones too."}, {"for": ["Cu (fcc)", "Nb (bcc)", "Mo (bcc)", "Rh (fcc)", "Ag (fcc)", "W (bcc)", "Ir (fcc)", "Au (fcc)"], "about": "r²SCAN forms and saddles in the DFT code, from a learned potential's search, with the other methods as single points on those structures, scaled to their own lattices. They're at 0 K, with one defect in a small periodic cell. Each activation energy counts from the lowest state in its own cell, so a boundary that binds the mover can have a higher one than the crystal and still carry more. H, B, C, N and O were made to travel only as interstitials. This sort missed its lab check, of activation energies in metals. Differences between guests in one metal were off by 0.41 eV, or 148% of their measured size. Differences between metals' self-diffusion were off by 0.50 eV, or 54% of their measured size. Most guests' measurements are of the triple product, which includes segregation, and were compared with the route's top over the guest in the perfect crystal. The median of three of our higher-energy boundaries stood for a polycrystal. Each was taken in its easiest direction, though a real polycrystal needs the harder ones too."}], "members": [{"member": "Ni (fcc)"}, {"member": "Cu (fcc)", "r²SCAN": 0.6, "PBEsol": 0.65, "RPBE": 0.46}, {"member": "Nb (bcc)", "r²SCAN": 1.44, "PBEsol": 1.54, "RPBE": 1.38}, {"member": "Mo (bcc)", "note": "For C as an interstitial, at the boundary: its highest hop along [001] moves 6 atoms at once, by 7.8 Å in all, in a cell only 7.0 Å wide, so its barrier may depend on that width.", "r²SCAN": 1.38, "PBEsol": 1.51, "RPBE": 1.32}, {"member": "Rh (fcc)", "r²SCAN": 1.14, "PBEsol": 1.32, "RPBE": 1.08}, {"member": "Ag (fcc)", "r²SCAN": 0.31, "PBEsol": 0.33, "RPBE": 0.26}, {"member": "W (bcc)", "note": "For C as an interstitial, at the boundary: its highest hop along [001] moves 6 atoms at once, by 6.8 Å in all, in a cell only 7.1 Å wide, so its barrier may depend on that width.", "r²SCAN": 1.13, "PBEsol": 1.13, "RPBE": 1.06}, {"member": "Ir (fcc)", "r²SCAN": 0.81, "PBEsol": 1.04, "RPBE": 0.79}, {"member": "Au (fcc)", "r²SCAN": 0.37, "PBEsol": 0.31, "RPBE": 0.39}]}, {"quantity": "segregation energy of the lowest state, in eV (negative where it's bound)", "methods_and_checks": [{"for": ["Ni (fcc)"], "about": "Each activation energy counts from the lowest state in its own cell, so a boundary that binds the mover can have a higher one than the crystal and still carry more. H, B, C, N and O were made to travel only as interstitials. This sort missed its lab check, of activation energies in metals. Differences between guests in one metal were off by 0.41 eV, or 148% of their measured size. Differences between metals' self-diffusion were off by 0.50 eV, or 54% of their measured size. Most guests' measurements are of the triple product, which includes segregation, and were compared with the route's top over the guest in the perfect crystal. The median of three of our higher-energy boundaries stood for a polycrystal. Each was taken in its easiest direction, though a real polycrystal needs the harder ones too."}, {"for": ["Cu (fcc)", "Nb (bcc)", "Mo (bcc)", "Rh (fcc)", "Ag (fcc)", "W (bcc)", "Ir (fcc)", "Au (fcc)"], "about": "r²SCAN forms and saddles in the DFT code, from a learned potential's search, with the other methods as single points on those structures, scaled to their own lattices. They're at 0 K, with one defect in a small periodic cell. Each activation energy counts from the lowest state in its own cell, so a boundary that binds the mover can have a higher one than the crystal and still carry more. H, B, C, N and O were made to travel only as interstitials. This sort missed its lab check, of activation energies in metals. Differences between guests in one metal were off by 0.41 eV, or 148% of their measured size. Differences between metals' self-diffusion were off by 0.50 eV, or 54% of their measured size. Most guests' measurements are of the triple product, which includes segregation, and were compared with the route's top over the guest in the perfect crystal. The median of three of our higher-energy boundaries stood for a polycrystal. Each was taken in its easiest direction, though a real polycrystal needs the harder ones too."}], "members": [{"member": "Ni (fcc)"}, {"member": "Cu (fcc)", "r²SCAN": -0.82, "PBEsol": -0.86, "RPBE": -0.53}, {"member": "Nb (bcc)", "r²SCAN": -0.73, "PBEsol": -0.93, "RPBE": -0.74}, {"member": "Mo (bcc)", "note": "For C as an interstitial, at the boundary: its highest hop along [001] moves 6 atoms at once, by 7.8 Å in all, in a cell only 7.0 Å wide, so its barrier may depend on that width.", "r²SCAN": -2.31, "PBEsol": -2.34, "RPBE": -2.1}, {"member": "Rh (fcc)", "r²SCAN": -1.04, "PBEsol": -1.09, "RPBE": -0.89}, {"member": "Ag (fcc)", "r²SCAN": -0.34, "PBEsol": -0.44, "RPBE": -0.19}, {"member": "W (bcc)", "note": "For C as an interstitial, at the boundary: its highest hop along [001] moves 6 atoms at once, by 6.8 Å in all, in a cell only 7.1 Å wide, so its barrier may depend on that width.", "r²SCAN": -2.87, "PBEsol": -2.76, "RPBE": -2.61}, {"member": "Ir (fcc)", "r²SCAN": -1.69, "PBEsol": -1.72, "RPBE": -1.52}, {"member": "Au (fcc)", "r²SCAN": -0.68, "PBEsol": -0.84, "RPBE": -0.59}]}, {"quantity": "activation energy in the easiest direction less the perfect crystal's, in eV", "methods_and_checks": [{"for": ["Ni (fcc)"], "about": "Each activation energy counts from the lowest state in its own cell, so a boundary that binds the mover can have a higher one than the crystal and still carry more. H, B, C, N and O were made to travel only as interstitials. This sort missed its lab check, of activation energies in metals. Differences between guests in one metal were off by 0.41 eV, or 148% of their measured size. Differences between metals' self-diffusion were off by 0.50 eV, or 54% of their measured size. Most guests' measurements are of the triple product, which includes segregation, and were compared with the route's top over the guest in the perfect crystal. The median of three of our higher-energy boundaries stood for a polycrystal. Each was taken in its easiest direction, though a real polycrystal needs the harder ones too."}, {"for": ["Cu (fcc)", "Nb (bcc)", "Mo (bcc)", "Rh (fcc)", "Ag (fcc)", "W (bcc)", "Ir (fcc)", "Au (fcc)"], "about": "r²SCAN forms and saddles in the DFT code, from a learned potential's search, with the other methods as single points on those structures, scaled to their own lattices. They're at 0 K, with one defect in a small periodic cell. Each activation energy counts from the lowest state in its own cell, so a boundary that binds the mover can have a higher one than the crystal and still carry more. H, B, C, N and O were made to travel only as interstitials. This sort missed its lab check, of activation energies in metals. Differences between guests in one metal were off by 0.41 eV, or 148% of their measured size. Differences between metals' self-diffusion were off by 0.50 eV, or 54% of their measured size. Most guests' measurements are of the triple product, which includes segregation, and were compared with the route's top over the guest in the perfect crystal. The median of three of our higher-energy boundaries stood for a polycrystal. Each was taken in its easiest direction, though a real polycrystal needs the harder ones too."}], "members": [{"member": "Ni (fcc)"}, {"member": "Cu (fcc)", "r²SCAN": -0.56, "PBEsol": -0.55, "RPBE": -0.6}, {"member": "Nb (bcc)", "r²SCAN": 0.05, "PBEsol": 0.1, "RPBE": 0.04}, {"member": "Mo (bcc)", "note": "For C as an interstitial, at the boundary: its highest hop along [001] moves 6 atoms at once, by 7.8 Å in all, in a cell only 7.0 Å wide, so its barrier may depend on that width.", "r²SCAN": 0.06, "PBEsol": 0.18, "RPBE": 0.08}, {"member": "Rh (fcc)", "r²SCAN": -0.47, "PBEsol": -0.5, "RPBE": -0.46}, {"member": "Ag (fcc)", "r²SCAN": -0.53, "PBEsol": -0.6, "RPBE": -0.45}, {"member": "W (bcc)", "note": "For C as an interstitial, at the boundary: its highest hop along [001] moves 6 atoms at once, by 6.8 Å in all, in a cell only 7.1 Å wide, so its barrier may depend on that width.", "r²SCAN": -0.48, "PBEsol": -0.43, "RPBE": -0.42}, {"member": "Ir (fcc)", "r²SCAN": -0.73, "PBEsol": -0.7, "RPBE": -0.69}, {"member": "Au (fcc)", "r²SCAN": -0.16, "PBEsol": -0.21, "RPBE": -0.11}]}, {"quantity": "activation energy of that mover's dilute flux in the easiest direction less the perfect crystal's, in eV (with the segregation energy counted)", "methods_and_checks": [{"for": ["Ni (fcc)"], "about": "Each activation energy counts from the lowest state in its own cell, so a boundary that binds the mover can have a higher one than the crystal and still carry more. H, B, C, N and O were made to travel only as interstitials. This sort missed its lab check, of activation energies in metals. Differences between guests in one metal were off by 0.41 eV, or 148% of their measured size. Differences between metals' self-diffusion were off by 0.50 eV, or 54% of their measured size. Most guests' measurements are of the triple product, which includes segregation, and were compared with the route's top over the guest in the perfect crystal. The median of three of our higher-energy boundaries stood for a polycrystal. Each was taken in its easiest direction, though a real polycrystal needs the harder ones too."}, {"for": ["Cu (fcc)", "Nb (bcc)", "Mo (bcc)", "Rh (fcc)", "Ag (fcc)", "W (bcc)", "Ir (fcc)", "Au (fcc)"], "about": "r²SCAN forms and saddles in the DFT code, from a learned potential's search, with the other methods as single points on those structures, scaled to their own lattices. They're at 0 K, with one defect in a small periodic cell. Each activation energy counts from the lowest state in its own cell, so a boundary that binds the mover can have a higher one than the crystal and still carry more. H, B, C, N and O were made to travel only as interstitials. This sort missed its lab check, of activation energies in metals. Differences between guests in one metal were off by 0.41 eV, or 148% of their measured size. Differences between metals' self-diffusion were off by 0.50 eV, or 54% of their measured size. Most guests' measurements are of the triple product, which includes segregation, and were compared with the route's top over the guest in the perfect crystal. The median of three of our higher-energy boundaries stood for a polycrystal. Each was taken in its easiest direction, though a real polycrystal needs the harder ones too."}], "members": [{"member": "Ni (fcc)"}, {"member": "Cu (fcc)", "r²SCAN": -1.38, "PBEsol": -1.42, "RPBE": -1.13}, {"member": "Nb (bcc)", "r²SCAN": -0.68, "PBEsol": -0.84, "RPBE": -0.7}, {"member": "Mo (bcc)", "note": "For C as an interstitial, at the boundary: its highest hop along [001] moves 6 atoms at once, by 7.8 Å in all, in a cell only 7.0 Å wide, so its barrier may depend on that width.", "r²SCAN": -2.24, "PBEsol": -2.17, "RPBE": -2.02}, {"member": "Rh (fcc)", "r²SCAN": -1.51, "PBEsol": -1.58, "RPBE": -1.34}, {"member": "Ag (fcc)", "r²SCAN": -0.87, "PBEsol": -1.04, "RPBE": -0.64}, {"member": "W (bcc)", "note": "For C as an interstitial, at the boundary: its highest hop along [001] moves 6 atoms at once, by 6.8 Å in all, in a cell only 7.1 Å wide, so its barrier may depend on that width.", "r²SCAN": -3.35, "PBEsol": -3.19, "RPBE": -3.03}, {"member": "Ir (fcc)", "r²SCAN": -2.43, "PBEsol": -2.41, "RPBE": -2.22}, {"member": "Au (fcc)", "r²SCAN": -0.84, "PBEsol": -1.05, "RPBE": -0.7}]}]}